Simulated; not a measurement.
{"formula": "FrSeH", "space_group": "I4/m", "property": "band gap", "method": {"name": "HSE06, without phonons or spin–orbit coupling, but for the values that name the coupling", "program": "dft", "known_error": "In our tests on 150 semiconductors to which it gave 1 to 4 eV, HSE06 missed the measured gap by 0.3 eV on average, and was up to about 1 eV too narrow in ionic ones."}, "notes": ["The change that spin–orbit coupling makes to the gap is from HSE06 made self-consistent with it.", "In our tests on 16 gaps under 4 eV, HSE06 with the coupling was 0.2 eV narrower than measured on average, and it can be 1 eV narrower in an ionic crystal.", "The remaining notes are on the crystal's structure and ground state.", "Nearly all the compounds of Fr from which the hull is built are copies of like elements' compounds, so a missing competing phase is likelier than usual."], "structure": {"cell": {"a": 8.568, "c": 9.547}, "sites": [["Fr", "4d", 0, 0.5, 0.25], ["Fr", "4e", 0, 0, 0.2408], ["H", "8h", 0.2542, 0.4199, 0], ["Se", "8h", 0.247, 0.7475, 0]], "relaxed_in": "r²SCAN+rVV10", "starting_structure": "a guess, made by putting other elements into another crystal's structure, with its cell estimated from like compounds, by learned potentials and a fit to DFT's volumes"}, "values": {"band_gap_eV": 3.71, "gap_type": "direct", "valence_top_at": "Γ", "conduction_bottom_at": "Γ", "least_direct_gap_eV": 3.71, "band_gap_with_spin_orbit_eV": 3.53, "least_direct_gap_with_spin_orbit_eV": 3.53}, "ground_state": {"method": "r²SCAN+rVV10", "program": "dft", "energy_above_hull_meV_per_atom": 0, "band_gap_eV": 3.28, "band_gap_with_spin_orbit_eV": 3.13, "magnetic_order": "none"}, "run_times": {"this_property": ["HSE06 single point with band energies (12 atoms, 16 k-points, bands at 2 k-points): 15 s on 16 vCPUs (Intel Xeon).", "HSE06 single point (12 atoms, 16 k-points): 5 s on 16 vCPUs (AMD EPYC).", "HSE06+SOC single point (12 atoms, 16 k-points): 5.1 min on 32 vCPUs (Intel Xeon).", "Together these used 2.8 vCPU-hours."]}}